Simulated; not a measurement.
{"formula": "LuBiRu2O7", "space_group": "Imma", "property": "orbital make-up of the electronic states", "method": {"name": "r²SCAN, with Löwdin's projections of the states", "program": "our DFT code", "known_error": "In our tests on 61 crystals, our DFT code and VASP agreed within 0.05 eV on a centre and 1 point on a share nine times in ten, but another choice of orbitals often changes a share by 10 to 60% of itself, and typically moves a centre by 0.1 eV, or by 0.3 for an early metal's d and 0.7 for a metal's p."}, "notes": ["Our DFT code projects the states on free atoms' orbitals, made orthogonal by Löwdin's method, and our own script averages over energy, so counts and shares are approximate.", "A shell's centre is the mean energy of the middle 80% of its filled states, over all its element's atoms, and its marks are the means around their 10% and 90% points. Its count includes its share of the bonds, so a formally empty shell has one too.", "What a shell has below the lowest energy that is counted, as in the 2s bands of N, O and F, is left out, so its count can be short.", "Energies are from the valence-band top, and states are counted down to −12 eV, or −17 for Bi 6s. A shell may have gaps between its marks, so its centre is a mean and needn't be a level. Weight in a distant band can pull a mark far out, and the centre too.", "The shares of the highest filled and the lowest empty state are means over any states that are degenerate with them. Those within 0.3 eV can differ, since a flatter band nearby can outweigh that state.", "The rest of the states lies in shells that aren't named, such as most elements' outer s, or in no orbital, as between the atoms. Most metals' empty p shells aren't projected on, so their neighbours' counts and shares take in part of that weight.", "The d shell of Lu is wide enough to take in part of the neighbours' states, so its weight in the filled states can be too high.", "r²SCAN puts Lu's filled 4f levels too high, so their centre is too shallow.", "These states are calculated without spin–orbit coupling, which would split Bi 6p and Lu 4f.", "The remaining notes are on the crystal's structure and ground state.", "The ground state's band edges weren't searched for again with spin–orbit coupling, so its gap with that may be too wide. The ground state's two gaps alone don't show whether spin–orbit coupling has inverted the bands.", "The magnetic orders were compared without spin–orbit coupling, which is strong on Ru, and can change which is lowest.", "r²SCAN can choose the wrong magnetic order, or give one to a crystal that really has none."], "caution": "The crystal's structure or ground state is in some doubt; see the notes after the results.", "values": {"filled_shells": {"Lu 5d": {"electrons_per_atom": 1.1, "centre_eV": -4.97, "lower_mark_eV": -7.6, "upper_mark_eV": -2.2}, "Lu 4f": {"electrons_per_atom": 14.0, "centre_eV": -3.97, "lower_mark_eV": -4.4, "upper_mark_eV": -3.5}, "Bi 6s": {"electrons_per_atom": 1.8, "centre_eV": -9.32, "lower_mark_eV": -11.3, "upper_mark_eV": -2.1}, "Bi 6p": {"electrons_per_atom": 1.2, "centre_eV": -5.45, "lower_mark_eV": -7.3, "upper_mark_eV": -1.8}, "Ru 4d": {"electrons_per_atom": 5.9, "centre_eV": -3.55, "lower_mark_eV": -7.2, "upper_mark_eV": -0.5}, "O 2p": {"electrons_per_atom": 4.9, "centre_eV": -4.52, "lower_mark_eV": -7.0, "upper_mark_eV": -2.2}}, "shares_within_0.3_eV_of_the_valence_band_top_percent": {"Ru 4d": 69, "O 2p": 25, "Bi 6s": 1, "Lu 5d": 1, "Bi 6p": 1, "the rest": 3}, "shares_within_0.3_eV_of_the_conduction_band_bottom_percent": {"Ru 4d": 74, "O 2p": 20, "Bi 6p": 3, "Lu 5d": 1, "Bi 6s": 1, "the rest": 2}, "shares_of_the_highest_filled_state_percent": {"Ru 4d": 73, "O 2p": 23, "Lu 5d": 1, "Bi 6s": 1, "the rest": 2}, "shares_of_the_lowest_empty_state_percent": {"Ru 4d": 75, "O 2p": 19, "Bi 6p": 2, "Lu 5d": 1, "the rest": 3}}, "structure": {"cell": {"a": 7.183, "b": 7.225, "c": 10.22}, "sites": [["Lu", "4a", 0, 0, 0], ["Bi", "4c", 0.25, 0.25, 0.25], ["Ru", "4b", 0, 0, 0.5], ["Ru", "4d", 0.25, 0.25, 0.75], ["O", "4e", 0, 0.25, 0.1136], ["O", "4e", 0, 0.25, 0.4206], ["O", "4e", 0, 0.25, 0.8345], ["O", "16j", 0.2132, 0.0436, 0.6222]], "relaxed_in": "r²SCAN", "starting_structure": "a guess, made by putting other elements into another crystal's structure, and relaxing or resizing it with learned potentials"}, "ground_state": {"method": "r²SCAN", "program": "our DFT code", "energy_above_hull_meV_per_atom": 9, "magnetic_order": "antiferromagnetic"}, "notes_on_the_results": {"notes": ["The remaining notes are on the crystal's structure and ground state.", "In its magnetic order, a distortion shifts atoms by up to 0.09 Å, which is averaged out in the structure that is given.", "Without a U, the gap in r²SCAN of a compound with moments on an open d shell can be several times too narrow."]}, "run_times": {"this_property": ["Our DFT code, r²SCAN single point with density of states (44 atoms, 48 k-points, 384-point k-mesh for the density of states, spin-polarised): 18 min on 16 vCPUs (Intel Xeon)."]}}